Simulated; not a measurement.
{"formula": "Sr19Ca", "space_group": "P4/mmm", "property": "Bader charges", "method": {"name": "r²SCAN, with Bader's analysis of the density", "program": "our DFT code", "known_error": "In our tests on over 100 crystals, our DFT code's and VASP's mean charges of an element differed by 0.01 e in the median, and by about 0.3 e at most, in perchlorates, where our DFT code's match a calculation with all the electrons."}, "notes": ["Sites are numbered by element in the order of the structure's list, and are given only where an element's atoms differ by 0.05 e or more.", "A Bader charge is not an oxidation state: in a salt it's usually smaller, and in an alloy it also counts how the atoms share the space.", "Our own script averages the atoms' charges, and gives any maximum of the density on a bond between two like atoms of a non-metal or metalloid to those atoms.", "Electrons between the atoms, as in an electride, count as an atom's unless the density has a maximum there."], "caution": "The crystal's structure or ground state is in some doubt; see the notes after the results.", "structure": {"cell": {"a": 6.093, "c": 30.387}, "sites": [["Sr", "1a", 0, 0, 0], ["Sr", "2e", 0, 0.5, 0.5], ["Sr", "2g", 0, 0, 0.1961], ["Sr", "2g", 0, 0, 0.3987], ["Sr", "2h", 0.5, 0.5, 0.1963], ["Sr", "2h", 0.5, 0.5, 0.3986], ["Sr", "4i", 0, 0.5, 0.0954], ["Sr", "4i", 0, 0.5, 0.2974], ["Ca", "1c", 0.5, 0.5, 0]], "relaxed_in": "r²SCAN", "starting_structure": "a guess, made by putting other elements into another crystal's structure, and relaxing or resizing it with learned potentials"}, "values": {"mean_charges_e": {"Sr": 0.07, "Ca": -1.28}, "charges_of_unlike_sites_e": {"Sr1": 0.3, "Sr2": 0.0, "Sr3": 0.07, "Sr4": 0.0, "Sr5": -0.08, "Sr6": 0.01, "Sr7": 0.24, "Sr8": 0.01}, "mean_basin_volumes_Å3": {"Sr": 55.2, "Ca": 79.2}}, "ground_state": {"method": "r²SCAN", "program": "our DFT code", "energy_above_hull_meV_per_atom": 5, "magnetic_order": "ferromagnetic"}, "notes_on_the_results": {"notes": ["The remaining notes are on the crystal's structure and ground state.", "DFT often gives a metal weak moments that the real one lacks, so this one's may not be real."]}, "run_times": {"this_property": ["Our DFT code, r²SCAN single point with Bader charges (20 atoms, 256 k-points, spin-polarised): 6.8 min on 16 vCPUs (AMD EPYC)."]}}